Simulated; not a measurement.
{"property": "segregation of a dopant, solute or vacancy to a planar fault", "host": "TiN", "host_structure": "rock-salt", "fault": "top of the slip by 1/2[1 -1 0] on (1 1 0)", "guest": "Ni on a site of Ti", "series": ["Guests on sites of Ti at the top of the slip by 1/2[1 -1 0] on (1 1 0) in rock-salt TiN"], "definition": "A segregation energy is that of the cell with the guest at a site, less that with it at the reference, 11.4 Å from the fault's middle. A negative one means that the fault binds the guest. The crystal has slipped by 0.50 of the vector, where its energy is highest, so a negative one lowers the barrier to slip.", "method": "r²SCAN, with plane waves and PAW, in a fixed periodic cell of 120 sites, in which the faults lie 23 Å apart and the guest 7.3 Å from its images. The learned potential PET-MAD, which knows no charge, relaxed 15 starts, with the guest or its neighbours pushed off each site. r²SCAN relaxed every atom, from each ideal site and from a form off it, keeping each start's symmetry, with each atomic plane's centre held sideways. The plane waves faded out smoothly about a cutoff of 510 eV, with Gaussian smearing of 0.2 eV, and energies are taken to zero width. It was relaxed on 4×4×1 k-points, and its energy is on 10×10×2. The DFT code's search for lower electronic states ran on each final structure, on the coarser mesh, and included magnetic ones. PBEsol and RPBE repeated the main sites as single points on r²SCAN's structures, at 480 and 480 eV. The structures were scaled by 0.993 for PBEsol and 1.010 for RPBE, which brings the pure host to that functional's own volume. There is no spin–orbit coupling, and no vibration or temperature. Neighbours are listed out to 2.58 Å, or to 1.22 times the nearest one's distance if that is more. The ideal sites, and any forms of the potential's, were relaxed both from a moment of 2 μB on the guest and from none.", "known_errors": "These segregation energies haven't been checked against measurements. Wider or longer cells, or denser k-meshes, moved the energies of ten substitutional solutes in nonmagnetic elemental metals by 0.005 eV (5%) on average, and at most by 0.02. Larger cells weren't tried in compounds. A search with three times the starts and no symmetry changed one of 13 cases drawn at random, none of them an interstitial, by over 0.01 eV. That was Ni in TiN, by 0.06, which can leave its site in several directions. A metal's expansion is an estimate, corrected by the finer mesh's stress and a guessed stiffness, and can differ by 0.05 Å from its relaxed structure's.", "doubts": ["Some of these results are doubtful; see the notes after them."], "segregation_energy_on_the_site_nearest_the_fault's_middle_eV": {"r2SCAN": -0.787}, "sites": [{"height_ang": 1.0, "segregation_energy_eV": {"r2SCAN": -0.787}, "r2SCAN": {"without_the_guest": {"neighbours_ang": "1 N at 1.997, 2 N at 2.047, 2 N at 2.116", "bader_charge_e": 1.76}, "neighbours_ang": "1 N at 1.977, 2 N at 2.110, 2 N at 2.156", "move_off_the_site_ang": 0.06, "bader_charge_e": 0.75, "moment_muB": 0.89, "segregation_on_the_coarser_mesh_eV": -0.797}}, {"height_ang": 2.41, "segregation_energy_eV": {"r2SCAN": -0.7}, "r2SCAN": {"without_the_guest": {"neighbours_ang": "2 N at 2.065, 2 N at 2.116, 2 N at 2.128", "bader_charge_e": 1.86}, "neighbours_ang": "2 N at 1.819, 1 N at 2.423, 1 N at 2.429", "move_off_the_site_ang": 1.23, "bader_charge_e": 0.17, "segregation_on_the_coarser_mesh_eV": -0.709}}, {"height_ang": 3.91, "segregation_energy_eV": {"r2SCAN": 0.084}, "r2SCAN": {"without_the_guest": {"neighbours_ang": "2 N at 2.116, 4 N at 2.124", "bader_charge_e": 1.81}, "neighbours_ang": "2 N at 2.102, 2 N at 2.114, 2 N at 2.210", "move_off_the_site_ang": 0.05, "bader_charge_e": 1.03, "moment_muB": 1.38, "segregation_on_the_coarser_mesh_eV": 0.08}}, {"height_ang": 9.9, "segregation_energy_eV": {"r2SCAN": 0.021}, "r2SCAN": {"without_the_guest": {"neighbours_ang": "6 N at 2.116", "bader_charge_e": 1.83}, "neighbours_ang": "2 N at 2.117, 4 N at 2.131", "move_off_the_site_ang": 0.0, "bader_charge_e": 1.08, "moment_muB": 1.46, "segregation_on_the_coarser_mesh_eV": 0.014}}, {"height_ang": 11.39, "role": "the reference", "stands_at_eV": 0.0, "r2SCAN": {"without_the_guest": {"neighbours_ang": "6 N at 2.116", "bader_charge_e": 1.83}, "neighbours_ang": "2 N at 2.119, 4 N at 2.130", "move_off_the_site_ang": 0.0, "bader_charge_e": 1.08, "moment_muB": 1.46}}], "relaxation_volume_at_the_reference_from_the_cell's_pressure_r2SCAN_ang3": -0.6, "clean_fault_r2SCAN": {"energy_mJ_per_m2": 1446, "expansion_along_the_normal_ang": 0.37, "volume_for_each_site_ang3": 9.63}, "perfect_crystal_r2SCAN": {"space_group": "Fm-3m (225)", "unstrained_cell_to_which_the_indices_refer": {"a_ang": 4.232, "b_ang": 4.232, "c_ang": 4.232, "alpha": 90.0, "beta": 90.0, "gamma": 90.0}, "bulk_modulus_at_fixed_shape_and_sites_GPa": 296}, "structures_r2SCAN": {"about": "The atoms are those nearest the guest, in Å from it, with z along the fault's normal.", "cell_ang": [[5.985, -4.232, 0.0], [5.985, 4.232, 0.0], [0.0, -2.116, 22.804]], "at_a_height_of_1.0_ang": ["Ni 0.000 0.000 0.000", "N 0.000 0.001 -1.977", "N -1.513 0.001 1.470", "N 1.513 0.001 1.470", "N 0.000 -2.154 0.052", "N 0.000 2.156 0.052", "Ti 0.000 -2.069 -1.929", "Ti 0.000 2.070 -1.930", "Ti 0.000 0.000 2.911", "Ti 2.942 0.001 0.079", "Ti -2.942 0.001 0.079", "Ti -1.491 -2.104 1.454", "Ti 1.491 -2.104 1.454", "Ti -1.491 2.106 1.456", "Ti 1.491 2.106 1.456", "N 2.982 0.000 -1.933", "N -2.982 0.000 -1.933", "N 0.000 2.116 2.968", "N 0.000 -2.115 2.968", "N -2.993 -2.115 0.039", "N 2.993 -2.115 0.039", "Ti -1.502 0.001 -3.361", "Ti 1.502 0.001 -3.361"], "at_the_reference": ["Ni 0.000 0.000 0.000", "N 0.000 -2.119 0.000", "N 0.000 2.119 0.000", "N 1.508 0.000 -1.504", "N -1.508 0.000 1.504", "N 1.508 0.000 1.504", "N -1.508 0.000 -1.504", "Ti 1.498 -2.113 1.490", "Ti 1.497 -2.113 -1.491", "Ti -1.497 2.113 1.491", "Ti -1.498 2.113 -1.490", "Ti 1.497 2.113 1.491", "Ti 1.498 2.113 -1.490", "Ti -1.498 -2.113 1.490", "Ti -1.497 -2.113 -1.491", "Ti 2.989 0.000 0.000", "Ti -2.989 0.000 0.000", "Ti 0.000 0.000 -2.992", "Ti 0.000 0.000 2.992", "N 0.000 -2.116 2.988", "N 0.000 -2.116 -2.988", "N 0.000 2.116 2.988", "N 0.000 2.116 -2.988", "N -2.993 2.116 0.000", "N 2.993 2.116 0.000"]}, "notes_on_the_results": {"doubts": ["The guest's moment differs by over 1 μB between sites, so their energies are of unlike magnetic states.", "An atom moved by 1.2 Å, so a defect has left the site by which it's listed.", "The reference is the centred, magnetic form that r²SCAN prefers. "]}, "run_times": ["r²SCAN relaxation of the perfect crystal, in the DFT code (2 atoms): 21 s on 8 vCPUs (AMD EPYC).", "r²SCAN single points of the perfect crystal, in the DFT code (30 atoms): 442 s on 8 vCPUs (AMD EPYC).", "r²SCAN relaxations and single points along a slip, in the DFT code, 6 runs (30 atoms): 153 to 212 s each on 16 vCPUs (AMD EPYC).", "a search of a guest's sites and forms on the learned potential PET-MAD (120 atoms): 66 s on 16 vCPUs (AMD EPYC).", "r²SCAN runs of the wide cell without a guest, in the DFT code, 2 runs (120 atoms): 218 to 891 s each on 16 vCPUs (AMD EPYC, AMD EPYC 9755).", "r²SCAN relaxation and single point of a guest at one site, in the DFT code, 3 runs (120 atoms): 1,291 to 2,716 s each on 32 vCPUs (Intel Xeon, Intel Xeon 6975P-C).", "r²SCAN relaxation and single point of a guest at one site, in the DFT code, 15 runs (120 atoms): 828 to 4,190 s each on 16 vCPUs (AMD EPYC, Intel Xeon).", "r²SCAN relaxation and single point of a guest at one site, in the DFT code, 2 runs (120 atoms): 134 to 152 s each on one H100.", "PBEsol search for the perfect crystal's volume, in the DFT code (2 atoms): 8 s on 8 vCPUs (AMD EPYC).", "PBEsol single points on r²SCAN's structures, in the DFT code, 3 runs (120 atoms): 341 to 940 s each on 16 vCPUs (AMD EPYC, Intel Xeon).", "RPBE search for the perfect crystal's volume, in the DFT code (2 atoms): 6 s on 8 vCPUs (AMD EPYC).", "RPBE single points on r²SCAN's structures, in the DFT code, 3 runs (120 atoms): 446 to 505 s each on 16 vCPUs (AMD EPYC, Intel Xeon)."]}